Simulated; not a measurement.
{"formula": "EuMnH5", "space_group": "Pnma", "property": "orbital make-up of the electronic states", "method": {"name": "r²SCAN, with Löwdin's projections of the states", "program": "our DFT code", "known_error": "In our tests on 61 crystals, our DFT code and VASP agreed within 0.05 eV on a centre and 1 point on a share nine times in ten, but another choice of orbitals often changes a share by 10 to 60% of itself, and typically moves a centre by 0.1 eV, or by 0.3 for an early metal's d and 0.7 for a metal's p."}, "notes": ["Our DFT code projects the states on free atoms' orbitals, made orthogonal by Löwdin's method, and our own script averages over energy, so counts and shares are approximate.", "A shell's centre is the mean energy of the middle 80% of its filled states, over all its element's atoms, and its marks are the means around their 10% and 90% points. Its count includes its share of the bonds, so a formally empty shell has one too.", "Energies are from the Fermi level, and states are counted down to −12 eV, or −17 for Eu 5d. A shell may have gaps between its marks, so its centre is a mean and needn't be a level. Weight in a distant band can pull a mark far out, and the centre too.", "Densities of states are of both spins, and are converged to about 5%, except beside narrow peaks and in dips. Those at the Fermi level are averaged over about 0.1 eV, so beside a steep edge they take in its tail.", "The rest of the states lies in shells that aren't named, such as most elements' outer s, or in no orbital, as between the atoms. Most metals' empty p shells aren't projected on, so their neighbours' counts and shares take in part of that weight.", "The d shell of Eu is wide enough to take in part of the neighbours' states, so its weight in the filled states and at the Fermi level can be too high.", "These states are calculated without spin–orbit coupling, which would split Eu 4f.", "The remaining notes are on the crystal's structure and ground state.", "r²SCAN can make the volume of a compound of divalent Eu 5% too small.", "r²SCAN can give a metal moments that are too large, or that the real one lacks, and can choose the wrong order."], "caution": "The crystal's structure or ground state is in some doubt; see the notes after the results.", "values": {"filled_shells": {"Eu 5d": {"electrons_per_atom": 1.6, "centre_eV": -4.66, "lower_mark_eV": -7.3, "upper_mark_eV": -1.0}, "Eu 4f": {"electrons_per_atom": 6.8, "centre_eV": -0.35, "lower_mark_eV": -0.5, "upper_mark_eV": -0.2}, "Mn 3d": {"electrons_per_atom": 5.8, "centre_eV": -2.91, "lower_mark_eV": -5.5, "upper_mark_eV": -0.7}, "H 1s": {"electrons_per_atom": 1.1, "centre_eV": -5.29, "lower_mark_eV": -7.8, "upper_mark_eV": -3.6}}, "states_at_the_fermi_level_per_eV_per_atom": 0.14, "mean_states_per_eV_per_atom_in_ranges_from_the_fermi_level": {"−1.5 to 0 eV": 0.8, "−0.3 to 0 eV": 1.04, "0 to 0.3 eV": 0.19, "0 to 1.5 eV": 0.3}, "shares_at_the_fermi_level_percent": {"Eu 4f": 45, "Mn 3d": 41, "Eu 5d": 8, "H 1s": 4, "the rest": 2}, "states_at_the_fermi_level_per_eV_per_atom_of_its_element": {"Eu 5d": 0.074, "Eu 4f": 0.44, "Mn 3d": 0.41, "H 1s": 0.008}}, "structure": {"cell": {"a": 4.344, "b": 4.81, "c": 11.607}, "sites": [["Eu", "4c", 0.238, 0.25, 0.1015], ["Mn", "4c", 0.2083, 0.25, 0.8222], ["H", "4c", 0.4273, 0.25, 0.5891], ["H", "8d", 0.0101, 0.5329, 0.2534], ["H", "8d", 0.2028, 0.5097, 0.4175]], "relaxed_in": "r²SCAN", "starting_structure": "a guess, made by putting other elements into another crystal's structure, and relaxing or resizing it with learned potentials"}, "ground_state": {"method": "r²SCAN", "program": "our DFT code", "energy_above_hull_meV_per_atom": 0, "magnetic_order": "ferrimagnetic", "kind_of_order_is_decided_in_this_method": false}, "notes_on_the_results": {"notes": ["Within 1.5 eV of the Fermi level the density of states, per eV and atom and averaged over about 0.1 eV, is highest (3.46) at −0.35 eV. It stays above half of that from −0.47 to −0.23 eV. Within 1.5 eV of the Fermi level it is lowest (0.078) at −1.40 eV.", "The remaining notes are on the crystal's structure and ground state.", "The magnetic order is undecided, since the lowest states are too close to rank with confidence.", "r²SCAN puts europium's filled 4f states too high, which often closes a gap, and then makes its magnetic order unreliable. In that functional the crystal's electrons nearly fill whole bands, so the real one may well be a semiconductor."]}, "run_times": {"this_property": ["Our DFT code, r²SCAN single point with density of states (28 atoms, 192 k-points, 1,260-point k-mesh for the density of states, spin-polarised): 8.0 min on 16 vCPUs (Intel Xeon)."]}}